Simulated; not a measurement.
{"film": "amorphous InGaZnO₄ of low density (4.75 g/cm³)", "defect": "an added O₂ molecule", "series": "O₂ molecules in amorphous InGaZnO₄ of low density (4.75 g/cm³), from site to site", "method": "Plane-wave PAW DFT in our DFT code, at the one k-point (¼, ¼, ¼) and at the film's own fixed lattice. r²SCAN found the structures, with the middle of a smooth cutoff at 330 eV in the searches and then at 540 eV. HSE06, DD-PBE0 and HISS are single points at those structures, at 510 eV. DD-PBE0 has 1/ε∞ = 0.337 of exact exchange, by the film's calculated ε∞, and HISS is a double range-separated hybrid. An even number of electrons was relaxed without spin, and then tested for a lower magnetic state in r²SCAN, but not in the hybrids. \"HSE06, relaxed\" is no single point, but has each structure converged again in HSE06. At each charge DFT relaxed starting structures about the site. Where a first round of those gave a form of the wanted sort, with an even number of electrons, a learned potential proposed more. The lowest form of that sort was taken, which needn't be the lowest in the cell. Where hops were searched, it then settled, step by step, into any lower minimum that it reaches with its charge kept, either over less than 0.2 eV or, if that minimum is no hop away, by a way no higher than its lowest hop. The film wasn't annealed about it. The two added O stay bonded: as a molecule at 0, a superoxide at −1 and a peroxide at −2. Unlike other even forms, the molecule was relaxed with spin, as a triplet, and has to keep at least 1.4 of its spin of 2 on its own atoms. Two separate added O may lie lower, and so may the charge −4, as two oxide ions. The first starts lay within about 3.5 Å of the chosen O, and were followed wherever they relaxed to. No dispersion correction was added, which would lower a molecule's energy in the film. Its turning and rattling are treated as harmonic vibrations, which is crude in a wide void. A hop moves the defect by over 1.5 Å, or changes which anions are bonded to each other. It keeps its charge all the way, and in r²SCAN has a barrier back of at least 0.15 eV. Ways on which the charge leaves for a band weren't aimed at, and don't count. A hop may only cross the void that it's in, and leaving that can take several times as much, so the lowest doesn't show how mobile it is. It starts beside its cell's widest void, so the barriers to leaving that are probably higher than those between narrower places. Only the triplet's moves to other voids were aimed at, and at most sites only to those in which the molecule has at least 1.6 of its spin. That shuts out narrow voids, and any where it shares its spin with the film's O. A way counts if it keeps 1.4 at every minimum, though it may have less at a saddle. Splitting, or bonding to the film's O as a singlet, may be easier. A hop's barrier is r²SCAN's highest saddle over the start, with no zero-point energy or correction for images. Where it has several, those within 0.1 eV of that one were tested too, and some lower ones, as where its prefactor is large. Its rate adds the waiting time over any of them that lengthens the wait by a quarter or more in some method. An untested one may still be the slowest. A rate is along that one way, and counts no time in any minimum but the start. A hop's end may fall further. A single hop may be undone, so these aren't the activation energies of diffusion. Climbing-image nudged elastic bands (NEBs) ran towards the likeliest neighbouring minima. A saddle was sought at each hump, and any that converged was relaxed down both sides, until saddles, or NEBs with no hump, joined the two ends, or a few rounds had run. The lowest hops found are given, with each sort of end in turn. Rates are from harmonic transition-state theory with quantum modes and no thermal expansion, times Skodje and Truhlar's tunnelling factor for a parabolic barrier. A prefactor is one saddle's rate divided by exp(−barrier/kT), so it includes the zero-point energy, which the barrier leaves out. Every method's rate has r²SCAN's prefactor, in which any other mode within 15 cm⁻¹ of zero counts as 15. The modes are the whole cell's, at the lower cutoff. Structures and charges are r²SCAN's. A way that was still unjoined after a few rounds of NEBs was dropped, unless those put it under every joined hop, in which case more were run. In, Ga and Zn count as bonded to O, F or N within 2.65, 2.35 and 2.5 Å, and to Cl within 0.35 more. Two anions are bonded within 2.1 Å, or 2.3 with Cl. A metal's count of O leaves out an added O₂. Its bond to O is broken or made if it passes that length by 0.15 Å on both sides.", "film's_making": "The film is modelled by 8 cubic, periodic and stoichiometric cells of 168 atoms, with no surface and no hydrogen of their own. A learned potential cooled each from a melt, at 10 K/ps from 1,900 to 700 K, in a swollen box that it then released, which left it less dense, with wider voids. r²SCAN relaxed the cells to zero pressure, though a cube keeps a shear stress of about 1 GPa, and aged them: it put a vacancy (neutral, and +2) or a proton at each O, or a hydride beside each metal atom, relaxed, undid that and relaxed again, and kept any form that was over 0.04 eV lower with no O–O or metal–metal bond. A wider search can still find lower ones. A sputtered or ALD film isn't made so, and its structure may differ.", "known_errors": "At 14 sites of seven such defects in two compositions, r²SCAN's search was repeated with about twice the starts and paths. Two, of F and Cl in an O's place, found lower starts and hadn't ended. Of the others' 14 lowest barriers, eight stayed within 0.05 eV, and six fell, by 3 to 23%, so a lower hop is often missed. Converged again in cells four times as large, in r²SCAN at the lower cutoff, 13 barriers moved by 0.06 eV (root mean square; 4% of their mean), and one of them by about 20%. Another, which moves 26 atoms, didn't converge there. At the same structures, 94 r²SCAN barriers, none of them O₂'s, differed in VASP by 0.05 eV (root mean square; 4% of their mean), and the oxide ion's by 9%. Against the RPA at the same structures, 131 barriers of F, Cl, N₂ and the oxide ion differed by 8% in r²SCAN, 4% in HSE06, 5% in DD-PBE0 and 14% in HISS (root mean squares, over their mean of 1.3 eV). These defects' prefactors weren't tested, and nor was the harmonic approximation.", "lab_check": "We know of no measured barrier or rate that is surely this defect's, so these values are unchecked.", "cell": {"atoms": "In24 Ga24 Zn24 O96", "side_Å": 13.74, "film's_density_g/cm³": 4.75}, "site": "cell 7, site 146, an O that was chosen beside its cell's widest void", "charges": [{"charge": "0", "start": {"it_is": "a triplet O₂ molecule", "bonds": ["O–O at 1.206 Å"], "its_anions": [{"atom": "O", "its_metals_(and_how_many_O_each_has)": "none", "Bader_charge_e": 0.01, "spin": 0.99}, {"atom": "O", "its_metals_(and_how_many_O_each_has)": "none", "Bader_charge_e": -0.04, "spin": 0.95}]}, "other_charges'_lowest_forms,_with_electrons_at_the_conduction_edge": {"−1": {"away_Å": 0.7, "over_this_start,_with_that_move_but_no_barrier_eV": {"r²SCAN": -0.3, "HSE06": -0.43, "DD-PBE0": -1.0, "HISS": -0.8}}, "−2": {"away_Å": 5.4, "over_this_start,_with_that_move_but_no_barrier_eV": {"r²SCAN": -0.27, "HSE06": -0.56, "DD-PBE0": -1.72, "HISS": -1.22}}}, "search": "84 relaxations at neighbouring places, 24 NEBs and 10 saddles, some of which may be the same", "hops": "None with a converged saddle, and its charge and spin kept all the way, was found within about 3.5 eV, which doesn't show that there is none.", "notes": ["It also shifts to and from a neighbouring place, over less than 0.2 eV and with too low a barrier back to count as a hop.", "In r²SCAN, HSE06, DD-PBE0 and HISS, another charge's lowest form lies under this one, so it may sooner change its charge in a film that has free electrons. Doing so in place may take more."]}], "note_on_the_runs": "A run of rough relaxations has up to four, with the time of all and the steps of the longest.", "run_times": ["rough r²SCAN relaxations of a search, in our DFT code, 21 runs (170 atoms): 1,093 to 2,604 s each on 8 vCPUs (AMD EPYC, AMD EPYC 9755, Intel Xeon).", "rough r²SCAN bands, with their saddles and descents, in our DFT code, 24 runs (170 atoms): 229 to 7,569 s each on 8 vCPUs (AMD EPYC, AMD EPYC 9755, Intel Xeon)."]}